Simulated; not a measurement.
{"formula": "ZrAs2O7", "space_group": "C2/c", "property": "lattice thermal conductivity", "of": {"temperature_K": 300}, "method": {"name": "the phonons' Boltzmann equation with three-phonon, four-phonon and isotope scattering, and wave-like tunnelling between branches, on forces from r²SCAN", "program": "The DFT code, phono3py 4.13 and FourPhonon 1.3, with our own scripts for the force constants", "known_error": "In our test of r²SCAN near 300 K on 44 crystals that are bonded in three dimensions, it lay typically 13% above single crystals' measured values and 50% above polycrystals', and one in ten was off by a factor of 2."}, "notes": ["The crystal is taken as perfectly ordered, and any mixing of its elements on one kind of site, as in a solid solution, would usually lower the conductivity, and greatly if their masses differ widely.", "The conductivity is a mean over directions, for the perfect lattice as it is at 0 K, whether or not that survives to this temperature.", "The force constants were fitted to the forces in 70 randomly displaced supercells, with Born charges found by perturbation theory with r²SCAN.", "The strongest bonds set the cubic forces' share, which says little of a loosely held atom.", "The carriers' medians are weighted by the heat that each mode carries, and that of the free path needn't be the product of the other two. These medians follow whichever modes still carry the heat, so more scattering can raise them.", "Branches are counted from the lowest at each wavevector.", "The phonons' mesh has 350 wavevectors, and a listed mode's share of the heat is that of all its equivalent wavevectors together. The modes nearest Γ also stand for the longer waves that the mesh misses, so their shares, and those of the lowest frequencies, depend on the mesh. The four-phonon rates are sampled at random, so the lifetime and share of a mode that is scattered mostly that way can be far off.", "Tunnelling between branches is in the conductivity, and is left out of the shares of the heat and of the medians.", "An element's sites are numbered in the order in which the structure lists them.", "Wavevectors q are in the reciprocal axes of the conventional cell.", "The remaining notes are on the crystal's structure and ground state.", "The gap in r²SCAN is typically 20 to 30% too narrow, by our tests."], "values": {"conductivity_W_per_m_K": 4.8, "conductivity_by_axis_W_per_m_K": {"a": 5.3, "b": 3.6, "c": 5.8}, "principal_conductivities_W_per_m_K": [3.6, 4.5, 6.3], "isotopically_pure_conductivity_W_per_m_K": 4.8, "conductivity_in_100_nm_grains_W_per_m_K": 3.4, "conductivity_by_axis_within_one_100_nm_grain_W_per_m_K": {"a": 4.0, "b": 2.5, "c": 4.0}, "frequency_below_which_heat_is_carried_in_100_nm_grains_cm-1": {"50%": 73, "90%": 277}, "percent_of_heat_by_the_lowest_three_branches_in_100_nm_grains": 55, "lattice_thermal_diffusivity_mm2_per_s": 2.3, "isochoric_heat_capacity_MJ_per_m3_K": 2.08, "heat_carriers": {"median_free_path_nm": 33, "median_speed_km_per_s": 2.7, "median_lifetime_ps": 11, "percent_of_heat_capacity_that_carries_half_the_heat": 0.94}, "frequency_below_which_heat_is_carried_cm-1": {"50%": 56, "90%": 200}, "percent_of_heat_by_frequency_cm-1": {"0 to 50": 43, "50 to 100": 32, "100 to 150": 9, "150 to 200": 5, "200 to 250": 2, "250 to 300": 2, "300 to 350": 4, "over 350": 2}, "percent_of_heat_by_branch": {"1": 23, "2": 26, "3": 18, "4": 4, "5": 3, "6": 3, "7 to 60": 23}, "modes_that_carry_the_most_heat": [{"branch": 3, "at": "q = (1/7, 0, 0)", "equivalent_wavevectors": 2, "frequency_cm-1": 38, "speed_km_per_s": 6.4, "lifetime_ps": 27, "percent_of_heat": 3.4}, {"branch": 1, "at": "q = (1/7, 1/5, 0)", "equivalent_wavevectors": 4, "frequency_cm-1": 28, "speed_km_per_s": 3.1, "lifetime_ps": 48, "percent_of_heat": 2.9}, {"branch": 3, "at": "q = (0, 0, 1/5)", "equivalent_wavevectors": 2, "frequency_cm-1": 42, "speed_km_per_s": 5.8, "lifetime_ps": 27, "percent_of_heat": 2.9}, {"branch": 2, "at": "q = (0, 1/5, 1/5)", "equivalent_wavevectors": 4, "frequency_cm-1": 36, "speed_km_per_s": 4.0, "lifetime_ps": 25, "percent_of_heat": 2.5}, {"branch": 2, "at": "q = (1/7, 1/5, 0)", "equivalent_wavevectors": 4, "frequency_cm-1": 39, "speed_km_per_s": 3.9, "lifetime_ps": 21, "percent_of_heat": 2.0}, {"branch": 2, "at": "q = (0, 0, 1/5)", "equivalent_wavevectors": 2, "frequency_cm-1": 27, "speed_km_per_s": 4.4, "lifetime_ps": 33, "percent_of_heat": 2.0}, {"branch": 2, "at": "q = (1/7, 0, −1/5)", "equivalent_wavevectors": 2, "frequency_cm-1": 25, "speed_km_per_s": 3.3, "lifetime_ps": 55, "percent_of_heat": 1.9}, {"branch": 1, "at": "q = (0, 1/5, 1/5)", "equivalent_wavevectors": 4, "frequency_cm-1": 28, "speed_km_per_s": 2.7, "lifetime_ps": 40, "percent_of_heat": 1.8}], "heat_capacity_weighted_anharmonic_linewidth_percent_of_frequency": 1.8, "cubic_forces_at_classical_thermal_displacements_percent_of_harmonic": 15, "four_phonon_percent_of_heat_carrying_phonons_scattering": 17, "tunnelling_percent_of_conductivity": 8}, "structure": {"cell": {"a": 7.156, "b": 8.314, "c": 9.847, "beta": 103.07}, "sites": [["Zr", "4a", 0, 0, 0], ["As", "8f", 0.1892, 0.3633, 0.2017], ["O", "4e", 0, 0.4651, 0.25], ["O", "8f", 0.1042, 0.1884, 0.1319], ["O", "8f", 0.1446, 0.1599, 0.6508], ["O", "8f", 0.2411, 0.0184, 0.9135]], "relaxed_in": "r²SCAN", "starting_structure": "a guess, made by putting other elements into another crystal's structure, and relaxing or resizing it with learned potentials"}, "ground_state": {"method": "r²SCAN", "program": "dft", "energy_above_hull_meV_per_atom": 0, "magnetic_order": "none"}, "notes_on_the_results": {"notes": ["The direction of the lowest principal value lies along b.", "The conductivity would be 21% higher without four-phonon scattering, and unchanged in the relaxation-time approximation.", "Our own correction for the longest sound waves, which phono3py's mesh samples poorly, gives 13% of the conductivity.", "The grains' walls are taken to scatter every phonon. The conductivity in grains includes 0.39 W/(m K) of tunnelling, which was calculated again with the walls' scattering added to the modes' widths. The values by axis within one grain include tunnelling.", "Tunnelling isn't calculated again for the mean values without four-phonon scattering and with one isotope of each element, but is held at 0.39 W/(m K).", "By the fitted force constants, the lowest optical mode at Γ is 70 cm⁻¹, with 51% of its kinetic energy on As and 49% on O (16% on O3 and 15% on O2); and the lowest mode of the waves that double the cell, at q = (1/2, 1/2, 0), is 49 cm⁻¹, with 36% of its kinetic energy on Zr, 33% on As and 31% on O (11% on O2). A mode can be low because its atoms are heavy, so these shares needn't show which atom is held most loosely.", "A separate calculation of its harmonic spectrum, by frozen waves, found no imaginary mode at its own wavevectors."]}, "run_times": {"this_property": ["Drawing of randomly displaced supercells: 2 s on 4 vCPUs (AMD EPYC).", "r²SCAN single point, 64 runs: from 6 s (80 atoms, 4 k-points) to 67 s (100 atoms, 4 k-points) on 16 vCPUs, summing to 21 min.", "r²SCAN single point, 10 runs: from 10 s to 23 s (both of those: 60 atoms, 4 k-points) on 4 vCPUs (AMD EPYC), summing to 2.7 min.", "r²SCAN DFPT permittivity and Born charges with their ground state (20 atoms, 45 k-points, further k-points of its own for the field's response): 11 s on 16 vCPUs (AMD EPYC).", "phono3py and FourPhonon, phonon Boltzmann transport with three-phonon scattering and randomly sampled four-phonon processes, after a fit of force constants to given forces (20 atoms, 350 three-phonon q-points): 6.5 min on 16 vCPUs (Intel Xeon).", "Together these used 7.5 vCPU-hours."]}}